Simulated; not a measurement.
{"formula": "LaFeSiN", "space_group": "P4/nmm", "property": "plasma frequency and Fermi velocity", "method": {"name": "r²SCAN", "program": "The DFT code and BoltzTraP2 26.3.1", "known_error": "In our tests on 28 metals, its plasma frequencies missed the measured ones by 13% in the median and were mostly too high, most of all in the magnets Fe and FeSn, at 1.7 and 2.6 times the measured."}, "notes": ["BoltzTraP2 interpolated the bands from 165 irreducible k-points. The sums over the Fermi surface are at 300 K, without spin–orbit coupling. The plasma frequency is Drude's, unscreened. All electrons are taken to have one mean free path λ, which isn't calculated. Correlations that make electrons heavier are left out.", "These are the figures of the magnetic order that is given, and can change much with that order.", "The remaining notes are on the crystal's structure and ground state.", "r²SCAN can give a metal moments that are too large, or that the real one lacks, and can choose the wrong order."], "values": {"plasma_frequency_eV": 2.9, "rms_fermi_velocity_1e5_m_per_s": 4.37, "resistivity_times_mean_free_path_1e-16_ohm_m2": 28.0, "lowest_plasma_frequency_eV": 2.48, "highest_plasma_frequency_eV": 3.09, "resistivity_times_mean_free_path_along_best_axis_1e-16_ohm_m2": 24.9, "resistivity_times_mean_free_path_along_worst_axis_1e-16_ohm_m2": 36.9, "spin_polarisation_of_current_percent": 65}, "structure": {"origin_choice": 2, "cell": {"a": 3.797, "c": 8.634}, "sites": [["La", "2c", 0.25, 0.25, 0.3436], ["Fe", "2a", 0.75, 0.25, 0], ["Si", "2c", 0.25, 0.25, 0.839], ["N", "2c", 0.25, 0.25, 0.6336]], "relaxed_in": "r²SCAN", "starting_structure": "a guess, made by putting other elements into another crystal's structure, and relaxing or resizing it with learned potentials"}, "ground_state": {"method": "r²SCAN", "program": "dft", "energy_above_hull_meV_per_atom": 0, "magnetic_order": "ferromagnetic"}, "notes_on_the_results": {"notes": ["The plasma frequency is 3.09 eV in the ab plane and 2.48 along c, with a root mean square of 2.90.", "The resistivity times λ is 24.9 × 10⁻¹⁶ Ω m² in the ab plane and 36.9 along c, with a harmonic mean of 28.0.", "The mean plasma frequency is 2.63 eV for the majority spin and 1.22 eV for the minority spin, which add in squares. In these sums the two spins have 0.22 and 0.04 states per eV and atom, with root-mean-square velocities of 4.34 and 4.48 × 10⁵ m/s. With one relaxation time, the current's spin polarisation is 65%, in favour of the majority spin."]}, "run_times": {"this_property": ["r²SCAN single point with band energies, 3 runs (8 atoms, 648 k-points, spin-polarised): from 10 s (bands at 72 k-points) to 17 s (bands at 320 k-points) on 16 vCPUs (AMD EPYC), summing to 38 s.", "BoltzTraP2, band interpolation and Boltzmann transport, 2 runs (8 atoms, 8 bands): 4 s (72 irreducible k-points) and 4 s (165 irreducible k-points) on 4 vCPUs (AMD EPYC).", "Together these used 11 vCPU-minutes."]}}